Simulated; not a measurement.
{"property": "segregation of a dopant, solute or vacancy to a planar fault", "host": "AlN", "host_structure": "wurtzite", "fault": "prismatic stacking fault on (1 1 -2 0), with a shift of 1/2[1 -1 0 1]", "guest": "Si on a site of Al, at a charge of +1", "series": ["Guests on sites of Al at the prismatic stacking fault on (1 1 -2 0), with a shift of 1/2[1 -1 0 1] in wurtzite AlN"], "definition": "A segregation energy is that of the cell with the guest at a site, less that with it at the reference, 11.8 Å from the fault's middle. A negative one means that the fault binds the guest. The cell has a uniform background of opposite charge, and no free carriers. The record is for this charge alone, which needn't be the stable one.", "method": "r²SCAN, with plane waves and PAW, in a fixed periodic cell of 240 sites, in which the faults lie 23 Å apart and the guest 10.0 Å from its images. The learned potential PET-MAD, which knows no charge, relaxed 24 starts, with the guest or its neighbours pushed off each site. r²SCAN relaxed every atom, from each ideal site, shaken and without symmetry. The plane waves faded out smoothly about a cutoff of 510 eV, with Gaussian smearing of 0.01 eV, and energies are taken to zero width. The k-mesh was 2×2×1, shifted off Γ. The DFT code's search for lower electronic states ran on each final structure, and included magnetic ones. HSE06 and PBEsol repeated the main sites as single points on r²SCAN's structures, at 480 and 480 eV. The structures were scaled by 1.002 for PBEsol, which brings the pure host to that functional's own volume. There is no spin–orbit coupling, and no vibration or temperature. Neighbours are listed out to 2.30 Å, or to 1.22 times the nearest one's distance if that is more.", "known_errors": "No segregation energy has been checked against a measurement. Wider or longer cells moved ten guests' energies by 0.003 eV (3%) on average, and at most by 0.019. A search with about three times the starts, and harder shakes, changed one of 32 cases drawn at random by over 0.01 eV: an interstitial H, by 0.08. None of those guests had a lone pair.", "segregation_energy_on_the_site_nearest_the_fault's_middle_eV": {"r2SCAN": 0.093, "HSE06": 0.085, "PBEsol": 0.085}, "agreement": "The methods agree on the sign. They span 0.008, or 9% of their mean size.", "lowest_site_near_the_fault": {"height_ang": -2.42, "segregation_energy_eV": {"r2SCAN": -0.173, "HSE06": -0.172, "PBEsol": -0.166}}, "sites": [{"height_ang": -0.9, "segregation_energy_eV": {"r2SCAN": 0.093, "HSE06": 0.085, "PBEsol": 0.085}, "r2SCAN": {"without_the_guest": {"neighbours_ang": "1 N at 1.863, 2 N at 1.898, 1 N at 1.947", "bader_charge_e": 2.49}, "neighbours_ang": "1 N at 1.759, 1 N at 1.773, 1 N at 1.788, 1 N at 1.802", "move_off_the_site_ang": 0.05, "bader_charge_e": 3.13, "gap_on_a_mesh_that_misses_the_band_edges_eV": 4.95}}, {"height_ang": -2.42, "segregation_energy_eV": {"r2SCAN": -0.173, "HSE06": -0.172, "PBEsol": -0.166}, "r2SCAN": {"without_the_guest": {"neighbours_ang": "1 N at 1.845, 1 N at 1.879, 2 N at 1.895", "bader_charge_e": 2.5}, "neighbours_ang": "1 N at 1.742, 1 N at 1.770, 2 N at 1.780", "move_off_the_site_ang": 0.02, "bader_charge_e": 3.16, "gap_on_a_mesh_that_misses_the_band_edges_eV": 5.01}}, {"height_ang": -3.98, "segregation_energy_eV": {"r2SCAN": 0.022}, "r2SCAN": {"without_the_guest": {"neighbours_ang": "3 N at 1.889, 1 N at 1.899", "bader_charge_e": 2.5}, "neighbours_ang": "3 N at 1.776, 1 N at 1.780", "move_off_the_site_ang": 0.02, "bader_charge_e": 3.15, "gap_on_a_mesh_that_misses_the_band_edges_eV": 5.06}}, {"height_ang": -5.53, "segregation_energy_eV": {"r2SCAN": -0.011}, "r2SCAN": {"without_the_guest": {"neighbours_ang": "3 N at 1.888, 1 N at 1.900", "bader_charge_e": 2.5}, "neighbours_ang": "3 N at 1.775, 1 N at 1.782", "move_off_the_site_ang": 0.02, "bader_charge_e": 3.15, "gap_on_a_mesh_that_misses_the_band_edges_eV": 5.11}}, {"height_ang": -10.19, "segregation_energy_eV": {"r2SCAN": 0.001}, "r2SCAN": {"without_the_guest": {"neighbours_ang": "3 N at 1.888, 1 N at 1.900", "bader_charge_e": 2.5}, "neighbours_ang": "3 N at 1.775, 1 N at 1.781", "move_off_the_site_ang": 0.02, "bader_charge_e": 3.15, "gap_on_a_mesh_that_misses_the_band_edges_eV": 5.17}}, {"height_ang": 11.75, "role": "the reference", "stands_at_eV": 0.0, "r2SCAN": {"without_the_guest": {"neighbours_ang": "3 N at 1.888, 1 N at 1.900", "bader_charge_e": 2.5}, "neighbours_ang": "3 N at 1.775, 1 N at 1.781", "move_off_the_site_ang": 0.02, "bader_charge_e": 3.15, "gap_on_a_mesh_that_misses_the_band_edges_eV": 5.18}}], "clean_fault_r2SCAN": {"energy_mJ_per_m2": 1136, "expansion_along_the_normal_ang": 0.19, "volume_for_each_site_ang3": 10.49}, "perfect_crystal_r2SCAN": {"space_group": "P6_3mc (186)", "unstrained_cell_to_which_the_indices_refer": {"a_ang": 3.107, "b_ang": 3.107, "c_ang": 4.979, "alpha": 90.0, "beta": 90.0, "gamma": 120.0}, "bulk_modulus_at_fixed_shape_and_sites_GPa": 211, "unstrained_gap_eV": 4.91}, "structures_r2SCAN": {"about": "The atoms are those nearest the guest, in Å from it, with z along the fault's normal.", "cell_ang": [[9.958, 0.0, 0.0], [0.0, 10.763, 0.0], [-2.489, 0.0, 23.493]], "at_a_height_of_-0.9_ang": ["Si 0.000 0.000 0.000", "N 0.577 0.875 -1.413", "N -1.770 0.094 -0.009", "N 0.575 0.155 1.686", "N 0.572 -1.708 -0.048", "Al -0.002 -1.759 1.805", "Al -2.479 -1.785 -0.003", "Al 2.522 -1.725 -0.020", "Al -2.466 0.963 -1.533", "Al -2.471 0.033 1.811", "Al 0.000 0.016 -3.083", "Al 2.511 0.961 -1.512", "Al 2.518 0.058 1.780", "Al -0.003 -2.668 -1.558", "Al 0.000 2.719 -1.495", "N 3.114 0.110 -0.006", "N -1.882 -1.815 1.792", "Al 0.001 0.987 3.298"], "at_the_reference": ["Si 0.000 0.000 0.000", "N 0.568 0.842 1.455", "N 0.568 0.842 -1.455", "N 0.568 -1.683 0.000", "N -1.781 0.000 0.000", "Al -2.471 0.905 1.570", "Al -2.471 0.905 -1.570", "Al -2.471 -1.811 0.000", "Al 2.516 -1.780 0.000", "Al 2.517 0.890 1.542", "Al 2.517 0.890 -1.543", "N 3.103 0.000 0.000", "Al 0.002 2.701 -1.539", "Al 0.002 2.701 1.539", "Al 0.003 -0.019 -3.110", "Al 0.002 -2.684 -1.571", "Al 0.002 -2.684 1.571", "Al 0.003 -0.019 3.110"]}, "run_times": ["r²SCAN relaxation of the perfect crystal, in the DFT code (4 atoms): 10 s on 8 vCPUs (AMD EPYC).", "a search of a boundary's structures on the learned potential PET-MAD (60 atoms): 63 s on 16 vCPUs (AMD EPYC).", "r²SCAN relaxation of a fault, with single points of it and of the perfect crystal, in the DFT code (60 atoms): 410 s on 16 vCPUs (AMD EPYC).", "a search of a guest's sites and forms on the learned potential PET-MAD (240 atoms): 147 s on 16 vCPUs (AMD EPYC).", "r²SCAN runs of the wide cell without a guest, in the DFT code, 2 runs (240 atoms): 34 to 88 s each on 16 vCPUs (AMD EPYC, Intel Xeon).", "r²SCAN relaxation and single point of a guest at one site, in the DFT code, 6 runs (240 atoms): 273 to 707 s each on 16 vCPUs (Intel Xeon, Intel Xeon 6975P-C).", "HSE06 single points on r²SCAN's structures, in the DFT code (240 atoms): 47 s on one H100.", "PBEsol search for the perfect crystal's volume, in the DFT code (4 atoms): 4 s on 8 vCPUs (AMD EPYC).", "PBEsol single points on r²SCAN's structures, in the DFT code, 3 runs (240 atoms): 67 to 137 s each on 16 vCPUs (AMD EPYC 9755, AMD EPYC 9R45, Intel Xeon 6975P-C)."]}